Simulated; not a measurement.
{"property": "how strain changes a point defect's energies", "host": "4H-SiC", "formula": "SiC", "defect": "P on a site of Si paired with a vacancy of Si", "symbol": "P_Si–v_Si", "method": "Plane-wave PAW DFT, in a supercell of 400 sites with one k-point at Γ, Gaussian smearing of 0.01 eV and no symmetry, at 0 K and without vibrations, dispersion or spin–orbit coupling. Each charge starts from its own lowest site, structure and spin, which a search of many sites, rebonded shapes and random moves had found in r²SCAN and HSE06, without strain and with an older build. HSE06 relaxed the atoms to 0.005 eV/Å without strain, and to 0.01 at each strain of the series. DD-r²SCAN and r²SCAN each moved the atoms again, without strain. Each method has its own lattice and elastic constants, and its cutoff's middle is 390 eV in HSE06, 450 eV in DD-r²SCAN and 450 eV in r²SCAN. DD-r²SCAN is a dielectric-dependent global hybrid on r²SCAN, whose 15.1% of exact exchange is the inverse of r²SCAN's optical permittivity. G₀W₀ gives only the slope of the host's gap, on r²SCAN's orbitals and lattice and among 6×6×2 k-points. Each relaxed cell was searched for lower electronic states, with an open shell's net spin held. A strained one starts from the unstrained structure and magnetic order, so another form may come lower under strain. Dipoles come from the stress less the perfect supercell's, averaged over the defect's own symmetry. Charged formation energies have Kumagai and Oba's correction, with r²SCAN's static permittivity and its slope in the strain. Their dipoles take the band edge's own slope, in place of the program's estimated offset.", "known_error": "Against measurements, and as a share of their mean size, HSE06 missed the volumes of 12 dopants in Si, Ge, GaAs and diamond by 20% on average, the pressure shifts of 16 levels in Si, Ge, GaAs and InP by 19%, and the traceless dipoles of 6 defects in Si and diamond by 26%, with every clear sign right. Most of those levels' shifts are largely the band's own. No other host was checked, and so no oxide or nitride.", "definitions": "Strain and stress are positive in tension. The conventional cell's a lies along x and its b in the plane of x and y, and tensors are listed as xx, yy, zz, yz, xz and xy. The elastic dipole is minus the formation energy's slope in the strain, with the atoms' chemical potentials fixed. The relaxation volume is that energy's slope in the pressure, where 1 Å³ is 6.24 meV/GPa. It's the crystal's change of volume at a fixed number of sites. An atom's listed neighbours are only its nearest, and may leave out bonds that are over about a tenth longer. So these volumes and the series leave out the new site that a vacancy's atom may take elsewhere, which its formation volume and enthalpy would include. A charged defect's values depend on where its electrons go, and have the Fermi level tied to the valence band's top unless they name the conduction band. Where a strain splits either edge, dipoles and slopes take its mean, while the series takes the highest valence state and the lowest conduction one. Under biaxial strain the crystal is a film on the named plane with a free face, and under uniaxial stress a bar along the named direction with free sides, both by linear elasticity. Slopes are for the printed orientation under each equivalent plane or direction. The series takes at each sign the one that lowers the energy most, as if the defect could turn. Each charge is oriented and turned by itself, so the difference of two charges' printed slopes needn't be a level's. The values hold only for the printed form and its copies under the host's symmetry. Any form on an unlike site or along an unlike bond (basal instead of along c, or the reverse) wasn't strained, though it can lie close in energy and have slopes of the other sign.", "notes": ["At the charge 0: Another spin lay close in the search, so the spin is uncertain.", "By the search it can also take the charge -3 and +1, at which it wasn't strained."], "host_crystal": {"space_group": "P6_3mc", "a_b_c_Å": {"HSE06": [3.073, 3.073, 10.056], "DD-r²SCAN": [3.069, 3.069, 10.048], "r²SCAN": [3.078, 3.078, 10.077]}, "volume_per_atom_Å3": {"HSE06": 10.28, "DD-r²SCAN": 10.25, "r²SCAN": 10.33}, "bulk_modulus_GPa": {"HSE06": 233, "DD-r²SCAN": 235, "r²SCAN": 227}, "elastic_constants_in_HSE06_GPa": {"C11": 528, "C12": 115, "C13": 58, "C33": 577, "C44": 171, "C66": 207}, "band_gap_eV": {"HSE06": 3.15, "DD-r²SCAN": 3.51, "r²SCAN": 2.61}, "gap_under_pressure_meV_per_GPa": {"HSE06": 2.4, "DD-r²SCAN": 3.0, "r²SCAN": 2.2, "G₀W₀": 4.4}, "dipole_to_add_per_unit_charge_for_the_conduction_band_in_HSE06_eV": [-2.6, -2.6, 6.7, 0.0, 0.0, 0.0]}, "states": [{"charge": 0, "net_spin_μB": 3, "structure_in_HSE06": {"point_group_within_0.04_Å": "m", "in_words": "One P has 4 C at 1.75 to 1.83 Å, and lies on a site of Si, which in the perfect crystal has 4 neighbours at a mean 1.88 Å. A site of Si, which in the perfect crystal has 4 neighbours at a mean 1.89 Å, is empty, with 4 C at 2.02 to 2.08 Å from its middle. The largest moments, in μB, are 0.55 on C, 0.52 on C, 0.52 on C and 0.33 on C.", "nearest_atoms_Å": ["P -0.77 0.44 -1.25", "C -0.86 0.50 0.50", "C -0.77 -1.26 -1.87", "C 0.71 1.30 -1.87", "C -2.25 1.30 -1.89", "C 2.44 0.53 0.57", "C 0.77 -2.38 0.57", "C 0.77 -0.45 3.32"]}, "Bader_charges_and_volumes_in_HSE06": "P +2.64 e and 6.1 Å³; the perfect host's C -2.87 e and 16.3 Å³; the perfect host's Si +2.87 e and 4.3 Å³", "elastic_dipole_eV": {"HSE06": [-0.9, -0.5, 0.2, -0.6, 1.0, 0.3], "DD-r²SCAN": [-0.8, -0.4, 0.4, -0.6, 1.0, 0.3], "r²SCAN": [-0.7, -0.4, 0.4, -0.6, 1.0, 0.3]}, "relaxation_volume_Å3": {"HSE06": -0.3, "DD-r²SCAN": -0.2, "r²SCAN": -0.2}, "slopes_of_the_formation_energy": {"meV_per_%_of_biaxial_strain": {"(0 0 1)": {"HSE06": 15, "DD-r²SCAN": 13, "r²SCAN": 12}}, "meV_per_%_of_strain_under_uniaxial_stress": {"[1 0 0], [0 1 0]": {"HSE06": 8, "DD-r²SCAN": 7, "r²SCAN": 7}, "[1 1 0]": {"HSE06": 1, "DD-r²SCAN": 0, "r²SCAN": 1}}}}, {"charge": -1, "net_spin_μB": 2, "structure_in_HSE06": {"point_group_within_0.04_Å": "m", "in_words": "One P has 4 C at 1.69 to 1.85 Å, and lies on a site of Si, which in the perfect crystal has 4 neighbours at a mean 1.89 Å. A site of Si, which in the perfect crystal has 4 neighbours at a mean 1.88 Å, is empty, with 4 C at 2.01 to 2.14 Å from its middle. The largest moments, in μB, are 0.49 on C, 0.49 on C and 0.27 on C.", "nearest_atoms_Å": ["P 0.79 0.46 -1.24", "C 0.94 0.54 0.45", "C 2.24 -0.43 -1.91", "C 0.75 2.16 -1.91", "C -0.72 -0.41 -1.89", "C -0.81 -0.47 3.25", "C -0.79 -2.40 0.57", "C -2.47 0.52 0.57"]}, "Bader_charges_and_volumes_in_HSE06": "P +2.65 e and 6.1 Å³", "elastic_dipole_eV": {"HSE06": [0.0, -1.1, 3.3, -1.0, -1.7, 1.0], "DD-r²SCAN": [-0.4, -1.2, 4.2, -0.9, -1.6, 0.7], "r²SCAN": [-0.1, -1.2, 3.6, -0.9, -1.6, 1.0]}, "relaxation_volume_Å3": {"HSE06": 0.5, "DD-r²SCAN": 0.6, "r²SCAN": 0.5}, "relaxation_volume_with_the_Fermi_level_at_the_conduction_band_Å3": {"HSE06": 0.1, "DD-r²SCAN": 0.1, "r²SCAN": 0.2}, "slopes_of_the_formation_energy": {"meV_per_%_of_biaxial_strain": {"(0 0 1)": {"HSE06": 18, "DD-r²SCAN": 24, "r²SCAN": 20}}, "meV_per_%_of_strain_under_uniaxial_stress": {"[1 0 0], [1 1 0]": {"HSE06": 0, "DD-r²SCAN": 5, "r²SCAN": 1}, "[0 1 0]": {"HSE06": 21, "DD-r²SCAN": 19, "r²SCAN": 21}}}}, {"charge": -2, "net_spin_μB": 1, "structure_in_HSE06": {"point_group_within_0.04_Å": "1", "in_words": "One P has 1 C at 1.69 Å and 3 C at 1.84 to 1.85 Å, and lies on a site of Si, which in the perfect crystal has 4 neighbours at a mean 1.89 Å. A site of Si, which in the perfect crystal has 4 neighbours at a mean 1.88 Å, is empty, with 4 C at 2.04 to 2.15 Å from its middle. The largest moments, in μB, are 0.54 on C.", "nearest_atoms_Å": ["P 0.78 0.45 -1.24", "C 0.94 0.55 0.44", "C 2.24 -0.43 -1.91", "C 0.75 2.16 -1.91", "C -0.71 -0.42 -1.89", "C -0.80 -0.44 3.27", "C -0.79 -2.39 0.55", "C -2.48 0.53 0.55"]}, "Bader_charges_and_volumes_in_HSE06": "P +2.65 e and 6.1 Å³", "elastic_dipole_eV": {"HSE06": [-1.6, -0.3, 8.7, 0.0, -0.8, 1.8], "DD-r²SCAN": [-1.7, -0.1, 8.9, 0.0, -0.9, 1.8], "r²SCAN": [-1.7, -0.9, 8.8, 0.1, -0.7, 2.0]}, "relaxation_volume_Å3": {"HSE06": 1.6, "DD-r²SCAN": 1.6, "r²SCAN": 1.5}, "relaxation_volume_with_the_Fermi_level_at_the_conduction_band_Å3": {"HSE06": 0.8, "DD-r²SCAN": 0.7, "r²SCAN": 0.8}, "slopes_of_the_formation_energy": {"meV_per_%_of_biaxial_strain": {"(0 0 1)": {"HSE06": 36, "DD-r²SCAN": 35, "r²SCAN": 42}}, "meV_per_%_of_strain_under_uniaxial_stress": {"[1 0 0]": {"HSE06": 22, "DD-r²SCAN": 23, "r²SCAN": 21}, "[1 1 0]": {"HSE06": -9, "DD-r²SCAN": -10, "r²SCAN": -7}, "[0 1 0]": {"HSE06": 29, "DD-r²SCAN": 28, "r²SCAN": 35}}}}], "levels": [{"transition": "(0/-1)", "notes": ["These charges' lowest forms are different centres, on unlike sites, along unlike axes or with their parts exchanged. So this level and its shifts hold only if the defect can move from one to the other."], "above_the_valence_band_eV": {"HSE06": 1.8, "DD-r²SCAN": 1.99, "r²SCAN": 1.42}, "growth_of_its_distance_from_the_valence_band_meV_per_GPa": {"HSE06": 5, "DD-r²SCAN": 5, "r²SCAN": 4}, "growth_of_its_distance_from_the_conduction_band_meV_per_GPa": {"HSE06": -2, "DD-r²SCAN": -2, "r²SCAN": -2}}, {"transition": "(-1/-2)", "above_the_valence_band_eV": {"HSE06": 2.36, "DD-r²SCAN": 2.54, "r²SCAN": 2.0}, "growth_of_its_distance_from_the_valence_band_meV_per_GPa": {"HSE06": 7, "DD-r²SCAN": 7, "r²SCAN": 6}, "growth_of_its_distance_from_the_conduction_band_meV_per_GPa": {"HSE06": -5, "DD-r²SCAN": -4, "r²SCAN": -4}}], "agreement_of_the_methods": "Each of the defect's volumes and slopes has 3 methods. Of the 13 that aren't close to zero, they agree on every sign, and their range is a median 18% of the largest size. They agree on the order of the charges' volumes.", "series_in_HSE06": {"hydrostatic_pressure": {"volume_change_%": [-1.5, 0.0, 1.5], "pressure_GPa": [3.6, 0.0, -3.38], "band_gap_eV": [3.154, 3.146, 3.137], "charge_0": {"change_in_formation_energy_meV": [-13, 0, -1], "mean_distance_from_P_to_its_4_nearest_C_Å": [1.796, 1.805, 1.813], "mean_distance_from_an_empty_site_of_Si_to_its_neighbours_Å": [2.022, 2.05, 2.077]}, "charge_-1": {"change_in_formation_energy_meV": [3, 0, -18], "mean_distance_from_P_to_its_4_nearest_C_Å": [1.794, 1.803, 1.812], "mean_distance_from_an_empty_site_of_Si_to_its_neighbours_Å": [2.037, 2.066, 2.094]}, "charge_-2": {"change_in_formation_energy_meV": [27, 0, -41], "mean_distance_from_P_to_its_4_nearest_C_Å": [1.795, 1.804, 1.812], "mean_distance_from_an_empty_site_of_Si_to_its_neighbours_Å": [2.053, 2.081, 2.108]}, "(0/-1)_between_different_centres_above_the_valence_band_eV": [1.812, 1.795, 1.779], "(-1/-2)_above_the_valence_band_eV": [2.38, 2.356, 2.333]}, "biaxial_strain_on_(0 0 1)": {"strain_%": [-2.0, -1.0, 0.0, 1.0, 2.0], "stress_GPa": [-13.71, -6.58, 0.0, 6.06, 11.62], "volume_change_per_unit_strain": 1.8, "band_gap_eV": [2.986, 3.073, 3.146, 3.145, 3.042], "rise_of_the_valence_top_beyond_its_mean_slope_meV": [14, 3, 0, 62, 158], "charge_0": {"change_in_formation_energy_meV": [-111, -34, 0, -4, -43], "mean_distance_from_P_to_its_4_nearest_C_Å": [1.783, 1.794, 1.805, 1.816, 1.828], "mean_distance_from_an_empty_site_of_Si_to_its_neighbours_Å": [1.986, 2.018, 2.05, 2.081, 2.113]}, "charge_-1": {"change_in_formation_energy_meV": [-155, -48, 0, -64, -201], "mean_distance_from_P_to_its_4_nearest_C_Å": [1.78, 1.791, 1.803, 1.815, 1.828], "mean_distance_from_an_empty_site_of_Si_to_its_neighbours_Å": [1.997, 2.032, 2.066, 2.099, 2.133]}, "charge_-2": {"change_in_formation_energy_meV": [-197, -67, 0, -110, -328], "mean_distance_from_P_to_its_4_nearest_C_Å": [1.78, 1.792, 1.804, 1.816, 1.828], "mean_distance_from_an_empty_site_of_Si_to_its_neighbours_Å": [2.01, 2.046, 2.081, 2.116, 2.152]}, "(0/-1)_between_different_centres_above_the_valence_band_eV": [1.751, 1.782, 1.795, 1.736, 1.638], "(-1/-2)_above_the_valence_band_eV": [2.315, 2.338, 2.356, 2.31, 2.229]}, "uniaxial_stress_along_[1 0 0]_unless_another_is_named": {"strain_%": [-1.0, 0.0, 1.0], "stress_GPa": [-5.12, 0.0, 4.87], "volume_change_per_unit_strain": 0.71, "band_gap_eV": [3.04, 3.146, 3.068], "rise_of_the_valence_top_beyond_its_mean_slope_meV": [55, 0, 50], "charge_0": {"direction": ["[1 0 0]", null, "[1 1 0]"], "change_in_formation_energy_meV": [-17, 0, -7], "mean_distance_from_P_to_its_4_nearest_C_Å": [1.8, 1.805, 1.809], "mean_distance_from_an_empty_site_of_Si_to_its_neighbours_Å": [2.037, 2.05, 2.063]}, "charge_-1": {"direction": ["[0 1 0]", null, "[1 0 0]"], "change_in_formation_energy_meV": [-85, 0, -57], "mean_distance_from_P_to_its_4_nearest_C_Å": [1.798, 1.803, 1.808], "mean_distance_from_an_empty_site_of_Si_to_its_neighbours_Å": [2.051, 2.066, 2.078]}, "charge_-2": {"direction": ["[0 1 0]", null, "[1 1 0]"], "change_in_formation_energy_meV": [-153, 0, -115], "mean_distance_from_P_to_its_4_nearest_C_Å": [1.799, 1.804, 1.808], "mean_distance_from_an_empty_site_of_Si_to_its_neighbours_Å": [2.066, 2.081, 2.094]}, "(0/-1)_between_different_centres_above_the_valence_band_eV": [1.728, 1.795, 1.745], "(-1/-2)_above_the_valence_band_eV": [2.288, 2.356, 2.299]}}, "run_times": ["HSE06 relaxation and search for lower states of the perfect supercell, in the DFT code (400 atoms): 36 s on one H200.", "HSE06 relaxation and search for lower states, in the DFT code, 3 runs (399 atoms): 34 to 61 s each on one H100.", "HSE06 relaxations and searches for lower states under strain of the perfect supercell, in the DFT code, 4 runs (400 atoms): 63 to 113 s each on one H200.", "HSE06 relaxations and searches for lower states under strain of the perfect supercell, in the DFT code (400 atoms): 61 s on one H100.", "HSE06 relaxations and searches for lower states under strain, in the DFT code, 3 runs (399 atoms): 197 to 229 s each on one H100.", "DD-r²SCAN relaxation and search for lower states of the perfect supercell, in the DFT code (400 atoms): 45 s on one H100.", "DD-r²SCAN relaxation and search for lower states, in the DFT code (399 atoms): 1,399 s on 32 vCPUs (AMD EPYC 9755).", "DD-r²SCAN relaxation and search for lower states, in the DFT code, 2 runs (399 atoms): 43 to 57 s each on one H100.", "r²SCAN relaxation and search for lower states of the perfect supercell, in the DFT code (400 atoms): 122 s on 16 vCPUs (AMD EPYC).", "r²SCAN relaxation and search for lower states, in the DFT code, 3 runs (399 atoms): 297 to 506 s each on 16 vCPUs (AMD EPYC 9755, Intel Xeon 6975P-C)."]}